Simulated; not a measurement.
{"film": "amorphous InGaZnO₄ of low density (4.75 g/cm³)", "defect": "an added O₂ molecule", "series": "O₂ molecules in amorphous InGaZnO₄ of low density (4.75 g/cm³), from site to site", "method": "Plane-wave PAW DFT in our DFT code, at the one k-point (¼, ¼, ¼) and at the film's own fixed lattice. r²SCAN found the structures, with the middle of a smooth cutoff at 330 eV in the searches and then at 540 eV. HSE06, DD-PBE0 and HISS are single points at those structures, at 510 eV. DD-PBE0 has 1/ε∞ = 0.337 of exact exchange, by the film's calculated ε∞, and HISS is a double range-separated hybrid. An even number of electrons was relaxed without spin, and then tested for a lower magnetic state in r²SCAN, but not in the hybrids. \"HSE06, relaxed\" is no single point, but has each structure converged again in HSE06. At each charge DFT relaxed starting structures about the site. Where a first round of those gave a form of the wanted sort, with an even number of electrons, a learned potential proposed more. The lowest form of that sort was taken, which needn't be the lowest in the cell. Where hops were searched, it then settled, step by step, into any lower minimum that it reaches with its charge kept, either over less than 0.2 eV or, if that minimum is no hop away, by a way no higher than its lowest hop. The film wasn't annealed about it. The two added O stay bonded: as a molecule at 0, a superoxide at −1 and a peroxide at −2. Unlike other even forms, the molecule was relaxed with spin, as a triplet, and has to keep at least 1.4 of its spin of 2 on its own atoms. Two separate added O may lie lower, and so may the charge −4, as two oxide ions. The first starts lay within about 3.5 Å of the chosen O, and were followed wherever they relaxed to. No dispersion correction was added, which would lower a molecule's energy in the film. Its turning and rattling are treated as harmonic vibrations, which is crude in a wide void. A hop moves the defect by over 1.5 Å, or changes which anions are bonded to each other. It keeps its charge all the way, and in r²SCAN has a barrier back of at least 0.15 eV. Ways on which the charge leaves for a band weren't aimed at, and don't count. A hop may only cross the void that it's in, and leaving that can take several times as much, so the lowest doesn't show how mobile it is. It starts beside its cell's widest void, so the barriers to leaving that are probably higher than those between narrower places. Only the triplet's moves to other voids were aimed at, and at most sites only to those in which the molecule has at least 1.6 of its spin. That shuts out narrow voids, and any where it shares its spin with the film's O. A way counts if it keeps 1.4 at every minimum, though it may have less at a saddle. Splitting, or bonding to the film's O as a singlet, may be easier. A hop's barrier is r²SCAN's highest saddle over the start, with no zero-point energy or correction for images. Where it has several, those within 0.1 eV of that one were tested too, and some lower ones, as where its prefactor is large. Its rate adds the waiting time over any of them that lengthens the wait by a quarter or more in some method. An untested one may still be the slowest. A rate is along that one way, and counts no time in any minimum but the start. A hop's end may fall further. A single hop may be undone, so these aren't the activation energies of diffusion. Climbing-image nudged elastic bands (NEBs) ran towards the likeliest neighbouring minima. A saddle was sought at each hump, and any that converged was relaxed down both sides, until saddles, or NEBs with no hump, joined the two ends, or a few rounds had run. The lowest hops found are given, with each sort of end in turn. Rates are from harmonic transition-state theory with quantum modes and no thermal expansion, times Skodje and Truhlar's tunnelling factor for a parabolic barrier. A prefactor is one saddle's rate divided by exp(−barrier/kT), so it includes the zero-point energy, which the barrier leaves out. Every method's rate has r²SCAN's prefactor, in which any other mode within 15 cm⁻¹ of zero counts as 15. The modes are the whole cell's, at the lower cutoff. Structures and charges are r²SCAN's. A way that was still unjoined after a few rounds of NEBs was dropped, unless those put it under every joined hop, in which case more were run. In, Ga and Zn count as bonded to O, F or N within 2.65, 2.35 and 2.5 Å, and to Cl within 0.35 more. Two anions are bonded within 2.1 Å, or 2.3 with Cl. A metal's count of O leaves out an added O₂. Its bond to O is broken or made if it passes that length by 0.15 Å on both sides.", "film's_making": "The film is modelled by 8 cubic, periodic and stoichiometric cells of 168 atoms, with no surface and no hydrogen of their own. A learned potential cooled each from a melt, at 10 K/ps from 1,900 to 700 K, in a swollen box that it then released, which left it less dense, with wider voids. r²SCAN relaxed the cells to zero pressure, though a cube keeps a shear stress of about 1 GPa, and aged them: it put a vacancy (neutral, and +2) or a proton at each O, or a hydride beside each metal atom, relaxed, undid that and relaxed again, and kept any form that was over 0.04 eV lower with no O–O or metal–metal bond. A wider search can still find lower ones. A sputtered or ALD film isn't made so, and its structure may differ.", "known_errors": "At 14 sites of seven such defects in two compositions, r²SCAN's search was repeated with about twice the starts and paths. Two, of F and Cl in an O's place, found lower starts and hadn't ended. Of the others' 14 lowest barriers, eight stayed within 0.05 eV, and six fell, by 3 to 23%, so a lower hop is often missed. Converged again in cells four times as large, in r²SCAN at the lower cutoff, 13 barriers moved by 0.06 eV (root mean square; 4% of their mean), and one of them by about 20%. Another, which moves 26 atoms, didn't converge there. At the same structures, 94 r²SCAN barriers, none of them O₂'s, differed in VASP by 0.05 eV (root mean square; 4% of their mean), and the oxide ion's by 9%. Against the RPA at the same structures, 131 barriers of F, Cl, N₂ and the oxide ion differed by 8% in r²SCAN, 4% in HSE06, 5% in DD-PBE0 and 14% in HISS (root mean squares, over their mean of 1.3 eV). These defects' prefactors weren't tested, and nor was the harmonic approximation.", "lab_check": "We know of no measured barrier or rate that is surely this defect's, so these values are unchecked.", "cell": {"atoms": "In24 Ga24 Zn24 O96", "side_Å": 13.92, "film's_density_g/cm³": 4.75}, "site": "cell 1, site 89, an O that was chosen beside its cell's widest void", "charges": [{"charge": "0", "start": {"it_is": "a triplet O₂ molecule", "bonds": ["O–O at 1.205 Å"], "its_anions": [{"atom": "O", "its_metals_(and_how_many_O_each_has)": "none", "Bader_charge_e": 0.0, "spin": 0.99}, {"atom": "O", "its_metals_(and_how_many_O_each_has)": "none", "Bader_charge_e": -0.03, "spin": 0.96}]}, "other_charges'_lowest_forms,_with_electrons_at_the_conduction_edge": {"−1": {"away_Å": 6.0, "over_this_start,_with_that_move_but_no_barrier_eV": {"r²SCAN": -0.41, "HSE06": -0.63, "DD-PBE0": -1.26, "HISS": -1.05}}, "−2": {"away_Å": 5.1, "over_this_start,_with_that_move_but_no_barrier_eV": {"r²SCAN": -0.08, "HSE06": -0.38, "DD-PBE0": -1.64, "HISS": -1.21}}}, "search": "84 relaxations at neighbouring places, 28 NEBs and 12 saddles, some of which may be the same", "hops": "None with a converged saddle, and its charge and spin kept all the way, was found within about 3.5 eV, which doesn't show that there is none.", "notes": ["It also shifts to and from a neighbouring place, over less than 0.2 eV and with too low a barrier back to count as a hop.", "In r²SCAN, HSE06, DD-PBE0 and HISS, another charge's lowest form lies under this one, so it may sooner change its charge in a film that has free electrons. Doing so in place may take more."]}], "note_on_the_runs": "A run of rough relaxations has up to four, with the time of all and the steps of the longest.", "run_times": ["rough r²SCAN relaxations of a search, in our DFT code, 21 runs (170 atoms): 1,003 to 6,288 s each on 8 vCPUs (AMD EPYC, AMD EPYC 9755, Intel Xeon).", "rough r²SCAN bands, with their saddles and descents, in our DFT code, 28 runs (170 atoms): 209 to 10,869 s each on 8 vCPUs (AMD EPYC, AMD EPYC 9755, Intel Xeon, Intel Xeon 6975P-C)."]}